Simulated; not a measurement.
{"series": "Core-level shifts of the host's atoms around an interstitial guest next to B on a site of N in bulk hexagonal BN", "what_changes": "the guest and the charge, and with them at times the shape or the kind of site", "about": "These values are gathered from the members' own records, and the series may have further members that aren't given here. A pair of members is compared in the methods that have both. The methods disagree on it if two put it in opposite orders, each by more than any stated margin, and it's otherwise too close to tell if one is within that margin. Signs are counted likewise. A percentage is null where the mean size is within the margin. Agreement between methods doesn't show that they're right.", "quantities": [{"quantity": "the N 1s shift of any N that is bonded to H, or else of the defect's own N, or else of the one whose bonds it changes most, or if our count of bonds finds none, of the one within 5.5 Å that has the largest initial-state shift, against its own site in the perfect crystal (or, if it's on none, the mean of the sites), in eV", "methods_and_checks": ["Each is a ΔSCF shift in VASP, with a whole core hole, on r²SCAN's structure in a cell of 168 sites, and is positive for a higher binding energy. A small v is a vacancy. This method missed its lab check: r²SCAN's shifts of hosts' atoms were a mean 56% off those measured for the same bonds at surfaces, at interfaces and in films, mostly too large at charged defects and too small at neutral ones, and its shifts of guests were 89% off. That of Si–H in silicon had the wrong sign, and no metal's line was checked."], "members": [{"member": "B_N–H_i(+1)", "note": "The N is on or near a site of its own, 2.2 Å from the nearest part of the defect, and has 3 B at 1.40 to 1.48 Å. It was chosen for its initial-state shift.", "r²SCAN": 1.34, "HSE06": 1.43, "PBEsol": 1.23}, {"member": "B_N–H_i(-1)", "note": "The N is on or near a site of its own, 2.6 Å from the nearest part of the defect, and has 3 B at 1.42 to 1.46 Å. It was chosen for its initial-state shift.", "r²SCAN": -1.37, "HSE06": -1.38, "PBEsol": -1.33}], "agreement": {"margin": 0.1, "all methods": {"on_each_member's_sign": {"agree": 2, "disagree": 0}, "on_each_pair's_order": {"agree": 1, "disagree": 0}}, "HSE06 against r²SCAN": {"on_each_member's_sign": {"agree": 2, "disagree": 0}, "on_each_pair's_order": {"agree": 1, "disagree": 0}, "mean_difference": 0.04, "mean_absolute_difference_as_percent_of_the_mean_size": 3.7, "mean_absolute_difference_in_changes_between_members_as_percent_of_their_mean_size": 3.7}, "PBEsol against r²SCAN": {"on_each_member's_sign": {"agree": 2, "disagree": 0}, "on_each_pair's_order": {"agree": 1, "disagree": 0}, "mean_difference": -0.035, "mean_absolute_difference_as_percent_of_the_mean_size": 5.5, "mean_absolute_difference_in_changes_between_members_as_percent_of_their_mean_size": 5.5}}}]}